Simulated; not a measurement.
{"material": "I4₁/amd HfSiO₄(101) on P4₂/nmc ZrO₂(100)", "family": "junctions of semiconductors and insulators", "design": {"substrate": "ZrO2 P4_2/nmc", "film": "HfSiO4", "fit": 1}, "method": "One abrupt interface between two stoichiometric slabs in vacuum, at 0 K, with the film strained to the substrate. Indices are on the axes of each space group's standard setting. Each crystal was relaxed beforehand in r²SCAN+rVV10 in VASP. The learned potential PET-MAD ranked its faces and endings, and with D3 chose the arrangement, and but for magnetic metals and some other magnets set the film's thinning and inner displacements and each slab's far face, which DFT holds as they are. r²SCAN+rVV10 in our DFT code (PAW, 480 eV, dipole correction) relaxed up to 6 Å on each side of the interface, and the same atoms of each slab alone, for up to three pairs of endings. The values are those of the pair with the highest work of separation less the cost of its two cuts, which is the potential's less what the bare slabs gain in DFT. Band edges are those of the unstrained bulk crystals in HSE06, plus any spin–orbit shift from r²SCAN in VASP, lined up by the atoms' potentials in each slab's middle, and followed to the interface along any field there.", "check_against_measurements": {"summary": "The valence offsets were compared with published measurements on 103 pairs, whatever face was measured, and the conduction offsets on 40, many of them derived from measured gaps. They were 0.91 and 0.93 eV off (root mean square). Half of the valence offsets were within 0.38 eV, but 19 missed by over 1 eV, and the worst by 3.9 eV. Sorted afterwards, those with a face that is said to be made neutral by a partly filled plane, or with a warning of a field, did no better than predicting no change, and those with a gap of over 6 eV were about 1.2 eV off. The work and the dipole are unchecked. About a fifth of the library was added after this comparison: most of its magnets, ordered alloys and semimetals, every crystal of over 24 atoms, and those with Pr, Nd or a noble gas.", "properties": {"valence offset": {"bar": "missed, with a mean error in a change of 0.92 eV, against a bar of 0.35 and 1.76 for predicting no change", "least_change_taken_as_resolved": "0.95 eV"}, "conduction offset": {"bar": "missed, with a mean error in a change of 0.70 eV, against a bar of 0.35 and 1.42 for predicting no change", "least_change_taken_as_resolved": "0.95 eV"}}}, "warnings": ["Nothing tests how far the two crystals would react in time, or whether this interface could be grown. Other faces, endings or oxygen contents can give very different values."], "substrate": {"formula": "ZrO2", "space_group": "P4_2/nmc", "lattice_lengths_A": [3.596, 3.596, 5.201], "face": "(100)", "cells_in_the_ending": 1, "outer_planes_before_relaxing": "ZrO₂, ZrO₂ at 1.8 Å", "on_the_relaxed_bare_face": "each element's outermost atom lies at a depth of 0.0 Å for O and 0.3 Å for Zr", "hse06_gap_eV": 5.69, "r2scan_rvv10_gap_without_spin_orbit_coupling_eV": 4.58, "spin_orbit_coupling_included": true, "bare_ionisation_energy_eV": 7.11, "bare_electron_affinity_eV": 1.42}, "film": {"formula": "HfSiO4", "space_group": "I4_1/amd", "lattice_lengths_A": [6.557, 6.557, 5.963], "face": "(101)", "cells_in_the_ending": 1, "outer_planes_before_relaxing": "Hf, O₃ at 0.4 Å, SiO at 1.1 Å, SiO at 2.2 Å", "on_the_relaxed_bare_face": "each element's outermost atom lies at a depth of 0.0 Å for O, 0.3 Å for Hf and 0.8 Å for Si", "note": "The lattice lengths are the unstrained crystal's, and the bare levels the strained film's.", "hse06_gap_eV": 7.29, "r2scan_rvv10_gap_without_spin_orbit_coupling_eV": 6.06, "spin_orbit_coupling_included": true, "bare_ionisation_energy_eV": 7.51, "bare_electron_affinity_eV": 0.22}, "fit": "2 cells of HfSiO₄(101) on 3 of ZrO₂(100), with [010] along [011], in 56.1 Å² and 219 atoms; the film is strained by +0.4% and −3.9% in the plane and +1.1% along its normal", "values": {"valence_offset_eV": 0.01, "conduction_offset_eV": 1.6, "work_of_separation_J_per_m2": 2.35, "shortest_distance_across_A": 2.03, "interface_dipole_eV": 0.41, "alignment": "between types I and II, as the two valence edges are nearly level"}, "standard_errors": {}, "definitions": {"valence_offset_eV": "The film's valence edge less the substrate's.", "conduction_offset_eV": "The film's conduction edge less the substrate's.", "work_of_separation_J_per_m2": "The energy to part the interface into two relaxed slabs, with the film still strained.", "shortest_distance_across_A": "The shortest distance between an atom of the substrate and one of the film.", "interface_dipole_eV": "How far joining raises the film's levels against the substrate's, from where a common vacuum level puts them."}, "search": ["the learned potential PET-MAD, with D3's dispersion, relaxed 32 placings, and has a work of separation of 2.33 J/m² for this one", "ZrO₂ ends, before relaxing and in one cell of its face, in ZrO₂, ZrO₂ at 1.8 Å", "HfSiO₄ ends, before relaxing and in one cell of its face, in Hf, O₃ at 0.4 Å, SiO at 1.1 Å, SiO at 2.2 Å"], "other_endings": [], "bonding": "shortest distance across 2.03 Å (Hf–O, the film's atom first); contacts within 1.17 times their covalent radii and 0.7 Å of both atoms' shortest: Hf–O 8.9 per nm² at 2.03–2.51 Å, O–Zr 8.9 per nm² at 2.16–2.34 Å", "structure": {"cell_A": [[3.596, 5.201, 0.0], [-7.192, 5.201, 0.0], [0.0, 0.0, 56.0]], "symbols": "Zr O O Zr O O Zr O O Zr O O Zr O O Zr O O Zr O O Zr O O Zr O O Zr O O Zr O O Zr O O Zr O O Zr O O Zr O O Zr O O Zr O O Zr O O Zr O O Zr O O Zr O O Zr O O Zr O O Zr O O Zr O O Zr O O Zr O O Zr O O Zr O O Zr O O Zr O O Zr O O Zr O O Hf O O O O Si Si O O O O Hf Hf O O O O Si Si O O O O Hf Hf O O O O Si Si O O O O Hf Hf O O O O Si Si O O O O Hf Hf O O O O Si Si O O O O Hf Hf O O O O Si Si O O O O Hf Hf O O O O Si Si O O O O Hf Hf O O O O Si Si O O O O Hf Hf O O O O Si Si O O O O Hf Hf O O O O Si Si O O O O Hf", "substrate_atoms": 99, "positions_from_the_learned_potential_A": [[-3.6, 7.31, 7.94], [-1.8, 6.18, 7.6], [-1.8, 8.63, 7.65], [-1.8, 4.76, 9.2], [-3.59, 5.95, 9.46], [-3.6, 8.59, 9.49], [-3.59, 7.75, 11.42], [-1.8, 6.8, 11.42], [-5.4, 4.19, 11.27], [-1.8, 5.2, 13.11], [-3.6, 6.24, 13.11], [-3.6, 8.84, 13.11], [-3.6, 7.8, 14.91], [-1.8, 6.76, 14.91], [-5.39, 4.16, 14.91], [-1.8, 5.2, 16.7], [-3.6, 6.24, 16.7], [-3.6, 8.84, 16.7], [-3.6, 7.8, 18.5], [-1.8, 6.76, 18.5], [-5.39, 4.16, 18.5], [-1.8, 5.2, 20.3], [-3.6, 6.24, 20.3], [-3.6, 8.84, 20.3], [-3.61, 7.98, 22.15], [-1.86, 6.82, 22.18], [-5.71, 4.31, 22.12], [-1.7, 5.3, 23.86], [-3.45, 6.25, 24.45], [-3.58, 8.9, 24.37], [-2.93, 7.63, 26.13], [-1.26, 6.4, 25.74], [-5.02, 3.91, 25.94], [-0.0, 2.11, 7.94], [-5.39, 6.18, 7.6], [1.8, 3.43, 7.65], [-5.39, 4.76, 9.2], [0.0, 0.75, 9.46], [-0.0, 3.39, 9.49], [0.0, 2.55, 11.42], [-5.39, 6.8, 11.42], [1.8, 4.19, 11.27], [-5.39, 5.2, 13.11], [0.0, 1.04, 13.11], [0.0, 3.64, 13.11], [0.0, 2.6, 14.91], [-5.39, 6.76, 14.91], [1.8, 4.16, 14.91], [-5.39, 5.2, 16.7], [0.0, 1.04, 16.7], [0.0, 3.64, 16.7], [0.0, 2.6, 18.5], [-5.39, 6.76, 18.5], [1.8, 4.16, 18.5], [-5.39, 5.2, 20.3], [0.0, 1.04, 20.3], [0.0, 3.64, 20.3], [0.01, 2.56, 22.1], [-5.28, 6.78, 22.36], [1.96, 4.24, 22.16], [-5.4, 5.26, 23.97], [-0.21, 1.08, 23.8], [0.2, 3.6, 23.83], [-0.2, 2.46, 25.62], [-5.74, 6.41, 25.66], [0.89, 4.15, 26.09], [-0.0, 7.31, 7.94], [1.8, 6.18, 7.6], [-1.8, 3.43, 7.65], [1.8, 4.76, 9.2], [0.0, 5.95, 9.46], [-3.6, 3.39, 9.49], [0.0, 7.75, 11.42], [-1.8, 1.6, 11.42], [-1.8, 4.19, 11.27], [1.8, 5.2, 13.11], [0.0, 6.24, 13.11], [-3.6, 3.64, 13.11], [-3.6, 2.6, 14.91], [-1.8, 1.56, 14.91], [-1.8, 4.16, 14.91], [1.8, 5.2, 16.7], [0.0, 6.24, 16.7], [-3.6, 3.64, 16.7], [-3.6, 2.6, 18.5], [-1.8, 1.56, 18.5], [-1.8, 4.16, 18.5], [1.8, 5.2, 20.3], [0.0, 6.24, 20.3], [-3.6, 3.64, 20.3], [0.06, 7.74, 22.01], [-1.78, 1.69, 21.76], [-1.73, 4.19, 22.12], [1.8, 4.91, 24.28], [0.18, 6.32, 23.7], [-3.83, 3.79, 23.64], [-3.41, 2.66, 25.3], [1.7, 6.43, 25.77], [-1.8, 3.82, 25.27], [2.46, 3.71, 48.15], [-7.0, 5.13, 48.4], [-5.58, 7.17, 48.39], [-3.04, 7.74, 47.85], [0.92, 4.84, 47.48], [-0.42, 5.81, 47.58], [-3.15, 7.8, 46.29], [-4.49, 8.76, 46.13], [-0.57, 5.93, 45.91], [-1.91, 8.37, 45.44], [-3.26, 6.43, 45.45], [1.2, 4.67, 45.14], [-1.53, 6.66, 44.1], [1.61, 2.94, 43.72], [2.97, 4.86, 43.72], [0.25, 5.37, 43.46], [-3.01, 7.7, 42.95], [-4.29, 8.67, 42.92], [0.08, 5.48, 41.86], [-1.2, 6.45, 41.82], [-4.46, 8.79, 41.31], [-4.07, 6.04, 41.0], [-5.38, 4.09, 41.04], [-2.67, 7.48, 40.7], [1.71, 4.32, 39.61], [-2.29, 5.77, 39.31], [-0.96, 7.71, 39.27], [-3.69, 8.22, 39.0], [0.24, 5.34, 38.49], [-1.04, 6.32, 38.45], [-3.85, 8.33, 37.4], [2.05, 4.1, 37.36], [-1.2, 6.43, 36.85], [-2.61, 8.88, 36.54], [-3.92, 6.93, 36.58], [0.59, 5.13, 36.24], [-2.22, 7.16, 35.15], [0.97, 3.41, 34.85], [2.29, 5.36, 34.81], [-0.43, 5.86, 34.54], [-3.69, 8.19, 34.03], [2.22, 3.96, 33.99], [-0.6, 5.98, 32.94], [-1.88, 6.94, 32.9], [2.06, 4.07, 32.39], [-4.72, 6.51, 32.1], [-6.06, 4.58, 32.13], [-3.33, 7.97, 31.78], [1.05, 4.81, 30.7], [-2.92, 6.24, 30.44], [-1.64, 8.23, 30.33], [-4.31, 8.67, 30.05], [-0.36, 5.94, 29.59], [-1.72, 6.83, 29.52], [-4.53, 8.77, 28.45], [1.42, 4.59, 28.54], [-2.03, 6.93, 27.96], [-3.41, 9.4, 27.46], [-4.54, 7.37, 27.63], [0.01, 5.55, 27.42], [-2.93, 3.71, 48.15], [-1.61, 5.13, 48.4], [-0.18, 7.17, 48.39], [-1.25, 2.54, 47.85], [-4.47, 4.84, 47.48], [-5.81, 5.81, 47.58], [-1.35, 2.6, 46.29], [-2.69, 3.55, 46.13], [-5.96, 5.93, 45.91], [-0.12, 3.17, 45.44], [-1.46, 1.23, 45.45], [-4.19, 4.67, 45.14], [0.27, 1.46, 44.1], [-3.78, 2.94, 43.72], [-2.42, 4.86, 43.72], [-5.14, 5.37, 43.46], [-1.21, 2.49, 42.95], [-2.49, 3.47, 42.92], [-5.31, 5.48, 41.86], [0.6, 1.25, 41.82], [-2.66, 3.59, 41.31], [1.33, 6.04, 41.0], [0.01, 4.09, 41.04], [-0.87, 2.28, 40.7], [-3.68, 4.32, 39.61], [-0.49, 0.57, 39.31], [0.84, 2.51, 39.27], [-1.89, 3.02, 39.0], [-5.15, 5.34, 38.49], [0.76, 1.12, 38.45], [-2.06, 3.13, 37.4], [-3.34, 4.1, 37.36], [0.6, 1.23, 36.85], [-0.81, 3.68, 36.54], [-2.13, 1.73, 36.58], [-4.81, 5.13, 36.24], [-0.42, 1.96, 35.15], [-4.42, 3.41, 34.85], [-3.1, 5.36, 34.81], [-5.83, 5.86, 34.54], [-1.9, 2.99, 34.03], [-3.18, 3.96, 33.99], [-5.99, 5.98, 32.94], [-0.08, 1.74, 32.9], [-3.34, 4.06, 32.4], [0.69, 6.5, 32.12], [-0.68, 4.59, 32.1], [-1.55, 2.77, 31.76], [-4.33, 4.81, 30.71], [-1.18, 1.09, 30.33], [0.17, 3.01, 30.32], [-2.59, 3.47, 30.07], [-5.84, 5.83, 29.6], [0.07, 1.63, 29.47], [-2.68, 3.64, 28.46], [-3.92, 4.7, 28.45], [0.01, 1.71, 27.85], [-1.33, 4.17, 27.81], [-3.13, 2.39, 27.55], [-5.49, 5.52, 27.47]], "relaxed_positions_A": [[-3.6, 7.31, 7.94], [-1.8, 6.18, 7.6], [-1.8, 8.63, 7.65], [-1.8, 4.76, 9.2], [-3.59, 5.95, 9.46], [-3.6, 8.59, 9.49], [-3.59, 7.75, 11.42], [-1.8, 6.8, 11.42], [-5.4, 4.19, 11.27], [-1.8, 5.2, 13.11], [-3.6, 6.24, 13.11], [-3.6, 8.84, 13.11], [-3.6, 7.8, 14.91], [-1.8, 6.76, 14.91], [-5.39, 4.16, 14.91], [-1.8, 5.2, 16.7], [-3.6, 6.24, 16.7], [-3.6, 8.84, 16.7], [-3.6, 7.8, 18.5], [-1.8, 6.76, 18.5], [-5.39, 4.16, 18.5], [-1.8, 5.2, 20.3], [-3.6, 6.24, 20.3], [-3.6, 8.84, 20.3], [-3.61, 8.0, 22.16], [-1.87, 6.81, 22.19], [-5.7, 4.3, 22.12], [-1.71, 5.29, 23.87], [-3.45, 6.26, 24.48], [-3.59, 8.9, 24.36], [-2.93, 7.63, 26.13], [-1.26, 6.41, 25.74], [-5.02, 3.92, 25.93], [-0.0, 2.11, 7.94], [-5.39, 6.18, 7.6], [1.8, 3.43, 7.65], [-5.39, 4.76, 9.2], [0.0, 0.75, 9.46], [-0.0, 3.39, 9.49], [0.0, 2.55, 11.42], [-5.39, 6.8, 11.42], [1.8, 4.19, 11.27], [-5.39, 5.2, 13.11], [0.0, 1.04, 13.11], [0.0, 3.64, 13.11], [0.0, 2.6, 14.91], [-5.39, 6.76, 14.91], [1.8, 4.16, 14.91], [-5.39, 5.2, 16.7], [0.0, 1.04, 16.7], [0.0, 3.64, 16.7], [0.0, 2.6, 18.5], [-5.39, 6.76, 18.5], [1.8, 4.16, 18.5], [-5.39, 5.2, 20.3], [0.0, 1.04, 20.3], [0.0, 3.64, 20.3], [-0.0, 2.56, 22.1], [-5.28, 6.77, 22.37], [1.96, 4.24, 22.17], [-5.41, 5.26, 23.97], [-0.22, 1.08, 23.8], [0.21, 3.59, 23.84], [-0.2, 2.46, 25.64], [-5.75, 6.41, 25.66], [0.89, 4.15, 26.09], [-0.0, 7.31, 7.94], [1.8, 6.18, 7.6], [-1.8, 3.43, 7.65], [1.8, 4.76, 9.2], [0.0, 5.95, 9.46], [-3.6, 3.39, 9.49], [0.0, 7.75, 11.42], [-1.8, 1.6, 11.42], [-1.8, 4.19, 11.27], [1.8, 5.2, 13.11], [0.0, 6.24, 13.11], [-3.6, 3.64, 13.11], [-3.6, 2.6, 14.91], [-1.8, 1.56, 14.91], [-1.8, 4.16, 14.91], [1.8, 5.2, 16.7], [0.0, 6.24, 16.7], [-3.6, 3.64, 16.7], [-3.6, 2.6, 18.5], [-1.8, 1.56, 18.5], [-1.8, 4.16, 18.5], [1.8, 5.2, 20.3], [0.0, 6.24, 20.3], [-3.6, 3.64, 20.3], [0.05, 7.74, 22.01], [-1.78, 1.69, 21.77], [-1.71, 4.19, 22.12], [1.8, 4.92, 24.28], [0.18, 6.32, 23.7], [-3.81, 3.8, 23.64], [-3.41, 2.67, 25.3], [1.69, 6.44, 25.78], [-1.8, 3.82, 25.28], [2.46, 3.71, 48.15], [-7.0, 5.13, 48.4], [-5.58, 7.17, 48.39], [-3.04, 7.74, 47.85], [0.92, 4.85, 47.48], [-0.42, 5.81, 47.58], [-3.15, 7.8, 46.29], [-4.49, 8.76, 46.13], [-0.57, 5.93, 45.91], [-1.91, 8.37, 45.44], [-3.26, 6.43, 45.45], [1.2, 4.67, 45.14], [-1.53, 6.66, 44.1], [1.61, 2.94, 43.72], [2.97, 4.86, 43.72], [0.25, 5.37, 43.46], [-3.01, 7.7, 42.95], [-4.29, 8.67, 42.91], [0.08, 5.48, 41.86], [-1.2, 6.45, 41.82], [-4.46, 8.79, 41.31], [-4.07, 6.04, 41.0], [-5.38, 4.09, 41.04], [-2.67, 7.48, 40.7], [1.71, 4.32, 39.61], [-2.29, 5.77, 39.31], [-0.96, 7.71, 39.27], [-3.69, 8.22, 39.0], [0.24, 5.34, 38.49], [-1.04, 6.32, 38.45], [-3.86, 8.33, 37.4], [2.05, 4.1, 37.36], [-1.2, 6.43, 36.85], [-2.61, 8.88, 36.54], [-3.93, 6.94, 36.58], [0.59, 5.13, 36.24], [-2.22, 7.17, 35.15], [0.97, 3.41, 34.85], [2.29, 5.36, 34.81], [-0.43, 5.87, 34.54], [-3.7, 8.19, 34.03], [2.22, 3.96, 33.99], [-0.6, 5.98, 32.94], [-1.88, 6.95, 32.9], [2.06, 4.07, 32.39], [-4.72, 6.52, 32.1], [-6.06, 4.58, 32.12], [-3.33, 7.97, 31.78], [1.05, 4.82, 30.7], [-2.91, 6.24, 30.44], [-1.64, 8.24, 30.33], [-4.31, 8.66, 30.04], [-0.36, 5.94, 29.59], [-1.71, 6.83, 29.52], [-4.53, 8.77, 28.45], [1.42, 4.59, 28.54], [-2.03, 6.93, 27.96], [-3.4, 9.4, 27.47], [-4.54, 7.37, 27.62], [0.01, 5.56, 27.42], [-2.93, 3.71, 48.15], [-1.61, 5.13, 48.4], [-0.19, 7.17, 48.39], [-1.25, 2.54, 47.85], [-4.47, 4.85, 47.48], [-5.81, 5.81, 47.58], [-1.35, 2.6, 46.29], [-2.69, 3.56, 46.13], [-5.96, 5.93, 45.91], [-0.12, 3.17, 45.44], [-1.46, 1.23, 45.45], [-4.19, 4.67, 45.14], [0.27, 1.46, 44.1], [-3.79, 2.94, 43.72], [-2.42, 4.86, 43.72], [-5.15, 5.37, 43.46], [-1.22, 2.5, 42.95], [-2.5, 3.47, 42.91], [-5.31, 5.48, 41.86], [0.6, 1.25, 41.82], [-2.66, 3.59, 41.31], [1.33, 6.04, 41.0], [0.01, 4.09, 41.04], [-0.87, 2.28, 40.7], [-3.68, 4.32, 39.61], [-0.49, 0.57, 39.31], [0.83, 2.51, 39.27], [-1.89, 3.02, 39.0], [-5.15, 5.34, 38.49], [0.76, 1.12, 38.45], [-2.06, 3.13, 37.4], [-3.34, 4.1, 37.36], [0.6, 1.23, 36.85], [-0.81, 3.68, 36.54], [-2.13, 1.73, 36.58], [-4.81, 5.13, 36.24], [-0.43, 1.97, 35.15], [-4.43, 3.41, 34.85], [-3.1, 5.36, 34.81], [-5.83, 5.87, 34.54], [-1.9, 2.99, 34.03], [-3.18, 3.96, 33.99], [-5.99, 5.98, 32.94], [-0.09, 1.75, 32.9], [-3.34, 4.06, 32.39], [0.69, 6.51, 32.12], [-0.68, 4.59, 32.1], [-1.55, 2.77, 31.76], [-4.33, 4.82, 30.71], [-1.18, 1.08, 30.33], [0.17, 3.01, 30.32], [-2.59, 3.46, 30.06], [-5.84, 5.83, 29.6], [0.07, 1.63, 29.47], [-2.68, 3.65, 28.45], [-3.91, 4.71, 28.44], [0.01, 1.71, 27.85], [-1.32, 4.17, 27.8], [-3.14, 2.4, 27.54], [-5.49, 5.52, 27.47]], "largest_force_eV_per_A": 0.049}, "notes_on_the_results": {"warnings": ["In the slab of HfSiO₄, the elements' potentials have shifted from the bulk's by amounts that differ by 0.29 eV, and their mean places its edges."]}, "run_times": ["structure search with the learned potential PET-MAD and D3 (219 atoms): 712 s on 16 vCPUs (AMD EPYC).", "r²SCAN+rVV10 potentials and edges of a bulk crystal in our DFT code, 2 runs (6 to 12 atoms): 4 to 7 s each on 16 vCPUs (AMD EPYC).", "HSE06 band edges of a bulk crystal in our DFT code, 2 runs (6 to 12 atoms): 6 to 29 s each on 16 vCPUs (AMD EPYC, Intel Xeon).", "r²SCAN+rVV10 relaxation of a slab in our DFT code, 3 runs (99 to 219 atoms): 142 to 496 s each on 16 vCPUs (Intel Xeon).", "r²SCAN+rVV10 single point of a slab in our DFT code, 3 runs (99 to 219 atoms): 73 to 437 s each on 16 vCPUs (Intel Xeon)."]}